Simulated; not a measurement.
{"title": "Native point defects in Al2Lu", "crystal": {"formula": "Al2Lu", "structure": "C15", "space group": "Fd-3m (227)", "r²SCAN conventional cell's edges in Å, and its angles": [7.704, 7.704, 7.704, 90.0, 90.0, 90.0]}, "method": "Plane-wave PAW DFT in our DFT code, in a periodic cell of 96 sites, at the perfect crystal's lattice at 0 K, with no spin–orbit coupling or zero-point energy. The learned potential PET-MAD proposed the starting structures, and gives none of the values. Structures and vibrations are r²SCAN's, without spin, with 0.25 eV of Gaussian smearing and k-points about 0.24 Å⁻¹ apart. Energies are single points on an interpolated mesh that is three times as fine, extrapolated from 0.15 eV of smearing to none, each with a search for lower electronic and magnetic states at 0.41 Å⁻¹. PBEsol and RPBE take those structures, scaled to their own volumes of the crystal. The smooth cutoff's middle is 360 eV in r²SCAN and 360 eV in the others. Each energy is corrected to zero pressure, by r²SCAN's stress and bulk modulus. The vibrations of 2 higher forms were run separately, in 9 minutes on an H100, and aren't among its listed runs.", "lab_check": "This method missed its lab check. The main method differed from the measured values of 12 energies of vacancies' formation and migration by 12% on average; 5 elements' activation energies of self-diffusion by 3% on average; 5 elements' diffusion coefficients at high temperatures by a factor of 6.9 on average (all too low); 7 tracers' activation energies in compounds by 27% on average (5 too high); and 4 tracers' diffusion coefficients in compounds by a factor of 110 on average (all too low). Those are in Al, Co, Cu, Mo, MoSi2, Ni2Si, Ni3Al, NiAl, TiAl and W, and we found no firm value for Ru, Rh or Ir. Only the compounds' tracers were outside our limits. Compounds were taken as exactly stoichiometric, though a slight excess of one element can move their energies by more than these misses.", "our_tests": "In r²SCAN, in five or six crystals of high symmetry, cells of over twice the size moved 24 single defects' formation energies by 2% on average (0.13 eV at most), and 10 vacancies' barriers by 2% (0.08 eV). One of those cells' 9 searches for an interstitial missed its lowest form, by 0.2 eV. Denser k-points moved such energies by under 1% on average, and prefactors by up to threefold. A second search, on another potential, repeated 20 of 20 defects' barriers, and VASP's single points differed on 13 by under 1% on average (0.04 eV at most). A search can still miss a lower form or route. ", "about": "Defects are dilute and in equilibrium, which a real film may be far from at 400 °C or less. All methods take their entropies from r²SCAN's classical harmonic vibrations, with any under 1.0 THz raised to that, and with an even thermal expansion to first order. Electrons' and spins' entropies are left out. A compound's formation energies are effective ones: the slope of the Arrhenius plot of a defect's number at 300 °C, at a fixed composition, which is about zero for the defect that holds an excess. An excess of either element is held in solution, though a real crystal may shed it as another phase. Lengths are in Å, volumes in Å³, charges in e and moments in μB. Bader charges are rough, and are left out where the program found their basins unstable.", "search": "Each unlike site's vacancy or antisite was shaken, and an extra atom was tried in the holes and as dumbbells. DFT relaxed the lowest few of each. A compound's vacancy may fall lower by taking in an atom of the other element, which isn't sought here.", "supercell": [[7.7037, 7.7037, 7.7037], [-7.7037, 7.7037, 7.7037], [7.7037, -7.7037, 7.7037]], "perfect crystal, in r²SCAN": {"Al": {"mean Bader charge": -0.65, "mean Bader volume": 20.22}, "Lu": {"mean Bader charge": 1.3, "mean Bader volume": 16.65}}, "sets of far-apart defects that keep the composition, eV": {"the vacancies of one formula unit": {"r²SCAN": 5.31, "PBEsol": 5.23, "RPBE": 4.63}, "one antisite of each kind": {"r²SCAN": 3.42, "PBEsol": 2.99, "RPBE": 2.91}, "Al's vacancy and interstitial": {"r²SCAN": 5.82, "PBEsol": 5.44, "RPBE": 5.21}, "Lu's vacancy and interstitial": {"r²SCAN": 8.27, "PBEsol": 7.81, "RPBE": 7.75}}, "defects": [{"defect": "Al vacancy", "stoichiometric": {"effective formation energy, eV": {"r²SCAN": 1.7, "PBEsol": 1.61, "RPBE": 1.46}, "log10 of its share of the sites at 400 °C": {"r²SCAN": -11.9, "PBEsol": -11.2, "RPBE": -10.1}}, "0.2 at.% more Al": {"effective formation energy, eV": {"r²SCAN": 2.27, "PBEsol": 2.11, "RPBE": 1.94}, "log10 of its share of the sites at 400 °C": {"r²SCAN": -14.9, "PBEsol": -13.7, "RPBE": -12.5}}, "0.2 at.% more Lu": {"effective formation energy, eV": {"r²SCAN": 1.13, "PBEsol": 1.11, "RPBE": 0.97}, "log10 of its share of the sites at 400 °C": {"r²SCAN": -8.9, "PBEsol": -8.8, "RPBE": -7.8}}, "r²SCAN relaxation volume": -2.9, "in r²SCAN": {"parts": [{"part": "Al vacancy", "neighbours": {"Al": "6 at 2.66", "Lu": "6 at 3.24"}, "neighbours in the perfect cell": {"Al": "6 at 2.72", "Lu": "6 at 3.19"}, "neighbours' mean Bader charges": {"Al": -0.7, "Lu": 1.27}}]}, "structure": {"elements, in order": "Al63Lu32", "positions": [[10.6399, -2.8686, 10.6396], [2.9363, 2.9357, 4.8346], [-2.8685, 10.6396, 10.6397], [8.6437, 4.8236, 8.6437], [6.6934, 4.7944, 6.6932], [6.7394, 2.8804, 8.6626], [0.959, 10.5841, 14.4431], [8.6655, 0.9642, 12.5184], [6.741, 0.9629, 10.5922], [6.7375, -0.9573, 12.5223], [8.6707, -0.9543, 10.5937], [4.8148, -2.8889, 4.8147], [2.8847, -2.8839, 2.8846], [10.5869, 2.892, 12.5145], [-2.8927, 2.8922, 10.5868], [8.6895, -2.8975, 8.6894], [6.7449, -2.894, 6.7449], [6.7449, -4.8189, 8.6666], [0.9629, 2.8847, 14.4485], [4.8234, 8.6439, 8.6438], [10.584, 0.9589, 14.443], [2.8804, 6.7394, 8.6625], [4.7944, 6.6935, 6.6933], [4.8148, 4.8148, 12.5186], [2.8833, 4.811, 10.5959], [2.8848, 2.8847, 12.5235], [4.811, 2.8833, 10.5959], [0.9858, 0.9858, 4.806], [-0.9589, 0.963, 2.8847], [6.7449, 6.745, 12.5135], [0.9629, -0.9587, 2.8846], [8.668, 4.8147, 16.369], [6.7464, 4.8187, 14.4411], [6.7493, 2.8901, 16.3743], [8.6666, 2.8886, 14.4446], [4.8147, 0.9617, 8.6679], [2.8901, 0.9669, 6.7492], [2.8887, -0.9627, 8.6666], [4.8186, -0.9664, 6.7464], [0.9643, 8.6654, 12.5185], [-0.9545, 8.6708, 10.5939], [-0.9572, 6.7373, 12.5223], [0.963, 6.741, 10.5923], [-2.8888, 4.8148, 4.8148], [2.8922, -2.8927, 10.5869], [2.8921, 10.587, 12.5147], [-2.8839, 2.8847, 2.8847], [4.8148, 8.668, 16.369], [2.8886, 8.6667, 14.4447], [2.8901, 6.7493, 16.3743], [4.8186, 6.7465, 14.4411], [0.9619, 4.8148, 8.6677], [-0.9661, 4.8187, 6.7463], [-0.9626, 2.8886, 8.6665], [0.9672, 2.8902, 6.7491], [0.9402, 0.9402, 12.527], [-0.9641, 0.9591, 10.584], [6.6935, 6.6936, 20.2017], [0.959, -0.9641, 10.5839], [-2.8974, 8.6894, 8.6894], [2.8848, 0.9629, 14.4486], [-4.819, 6.7449, 8.6666], [-2.8937, 6.7449, 6.745], [-0.0007, -0.0006, -0.0005], [1.9265, 1.9264, 1.9265], [3.8586, 0.0148, 3.8586], [5.791, 1.888, 5.7909], [3.8564, -3.8537, 7.6983], [5.7795, -1.9305, 9.635], [7.71, -0.0088, 7.71], [9.6232, 1.9347, 9.6232], [11.5425, 0.038, 11.5418], [5.7711, -5.7925, 5.771], [0.0147, 3.8584, 3.8582], [1.8883, 5.791, 5.7907], [0.0064, 0.0064, 7.6949], [1.9199, 1.9198, 9.6381], [3.8387, 3.8387, 7.7413], [5.7709, 5.7712, 9.6147], [3.85, -0.0054, 11.5601], [5.7732, 1.9313, 13.4832], [7.6982, 3.8565, 11.5536], [1.9314, -1.9242, 5.7731], [-3.8535, 3.8565, 7.6982], [-1.9304, 5.7796, 9.6351], [-0.0086, 7.7099, 7.7098], [1.9346, 9.6233, 9.6234], [-0.0053, 3.8499, 11.56], [1.9314, 5.7731, 13.4833], [3.8565, 7.6983, 11.5538], [-1.9241, 1.9314, 5.7732], [3.8585, 3.8584, 15.4222], [5.791, 5.7908, 17.2954], [0.0378, 11.5424, 11.5424], [-5.7925, 5.7712, 5.771]]}}, {"defect": "Lu vacancy", "stoichiometric": {"effective formation energy, eV": {"r²SCAN": 1.91, "PBEsol": 2.01, "RPBE": 1.71}, "log10 of its share of the sites at 400 °C": {"r²SCAN": -14.2, "PBEsol": -14.9, "RPBE": -12.6}}, "0.2 at.% more Al": {"effective formation energy, eV": {"r²SCAN": 0.77, "PBEsol": 1.01, "RPBE": 0.74}, "log10 of its share of the sites at 400 °C": {"r²SCAN": -8.2, "PBEsol": -10.0, "RPBE": -7.9}}, "0.2 at.% more Lu": {"effective formation energy, eV": {"r²SCAN": 3.05, "PBEsol": 3.0, "RPBE": 2.68}, "log10 of its share of the sites at 400 °C": {"r²SCAN": -20.2, "PBEsol": -19.8, "RPBE": -17.4}}, "r²SCAN relaxation volume": -3.7, "in r²SCAN": {"parts": [{"part": "Lu vacancy", "neighbours": {"Lu": "4 at 3.16", "Al": "12 at 3.25"}, "neighbours in the perfect cell": {"Al": "12 at 3.19", "Lu": "4 at 3.34"}, "neighbours' mean Bader charges": {"Lu": 1.36, "Al": -0.66}}]}, "structure": {"elements, in order": "Al64Lu31", "positions": [[4.793, 4.7932, 4.793], [10.5785, -2.9092, 10.5785], [2.8747, 2.8749, 4.7943], [-2.9096, 10.5784, 10.5782], [8.6949, 4.7721, 8.6947], [6.7124, 4.772, 6.7122], [6.7414, 2.8972, 8.6659], [0.9624, 10.6009, 14.4449], [8.6741, 0.9616, 12.517], [6.7422, 0.9703, 10.594], [6.7335, -0.9617, 12.517], [8.6653, -0.9704, 10.594], [4.829, -2.9095, 4.8289], [2.9106, -2.9106, 2.9106], [10.613, 2.8748, 12.5326], [-2.8747, 2.8747, 10.6131], [8.6661, -2.8973, 8.6661], [6.7415, -2.8973, 6.7413], [6.7127, -4.772, 8.6947], [0.9911, 2.9313, 14.4164], [4.7721, 8.6948, 8.6948], [10.6008, 0.9623, 14.445], [2.8972, 6.7414, 8.6658], [4.772, 6.7125, 6.7123], [4.8289, 4.8289, 12.4981], [2.9094, 4.8289, 10.5784], [2.9107, 2.9106, 12.4968], [4.8289, 2.9093, 10.5785], [0.9624, 0.9622, 4.8064], [-0.9911, 0.9912, 2.9316], [6.7415, 6.7414, 12.51], [0.9913, -0.9912, 2.9315], [8.6654, 4.8134, 16.3776], [6.742, 4.8133, 14.437], [6.7333, 2.8904, 16.369], [8.6741, 2.8902, 14.4457], [4.8134, 0.9703, 8.6654], [2.8904, 0.9615, 6.7334], [2.8903, -0.9617, 8.674], [4.8136, -0.9705, 6.7423], [0.9618, 8.6739, 12.517], [-0.9702, 8.6652, 10.5939], [-0.9615, 6.7332, 12.5171], [0.9704, 6.742, 10.5939], [-2.9092, 4.829, 4.8288], [2.8747, -2.8747, 10.6133], [2.8748, 10.613, 12.5325], [-2.9105, 2.9107, 2.9106], [4.8134, 8.6653, 16.3778], [2.8904, 8.674, 14.4458], [2.8905, 6.7333, 16.369], [4.8135, 6.7421, 14.4371], [0.9703, 4.8133, 8.6653], [-0.9703, 4.8133, 6.7419], [-0.9617, 2.8903, 8.6741], [0.9616, 2.8903, 6.7333], [0.9911, 0.991, 12.4758], [-0.9624, 0.9623, 10.6009], [6.7124, 6.7125, 20.1793], [0.9624, -0.9624, 10.6008], [-2.897, 8.666, 8.6659], [2.9317, 0.9912, 14.4162], [-4.7718, 6.7124, 8.6947], [-2.8971, 6.7413, 6.7412], [1.8239, 1.8236, 1.8238], [3.8389, -0.0022, 3.8387], [5.7669, 1.9086, 5.7669], [3.8653, -3.8652, 7.7059], [5.7672, -1.9088, 9.6403], [7.7039, 0.0, 7.7038], [9.6403, 1.9089, 9.6404], [11.5686, -0.0017, 11.5688], [5.8802, -5.8799, 5.8801], [-0.0016, 3.8383, 3.8381], [1.9086, 5.7668, 5.767], [0.0001, 0.0001, 7.7035], [1.9366, 1.9366, 9.6123], [3.8653, 3.8653, 7.7018], [5.8801, 5.8802, 9.527], [3.8385, 0.0021, 11.5688], [5.7954, 1.9369, 13.4706], [7.7054, 3.8655, 11.542], [1.9368, -1.9369, 5.795], [-3.8652, 3.8653, 7.7054], [-1.9088, 5.7669, 9.6404], [0.0, 7.7035, 7.7036], [1.9087, 9.6404, 9.6405], [0.0022, 3.8384, 11.569], [1.9368, 5.7949, 13.4708], [3.8655, 7.7054, 11.5418], [-1.9367, 1.9367, 5.7951], [3.8381, 3.8386, 15.4056], [5.7671, 5.7668, 17.3159], [-0.0022, 11.5688, 11.5688], [-5.8798, 5.8797, 5.8795]]}}, {"defect": "Al on Lu's site", "stoichiometric": {"effective formation energy, eV": {"r²SCAN": 1.71, "PBEsol": 1.5, "RPBE": 1.46}, "log10 of its share of the sites at 400 °C": {"r²SCAN": -11.6, "PBEsol": -10.1, "RPBE": -9.8}}, "0.2 at.% more Al": {"effective formation energy, eV": {"r²SCAN": 0.0, "PBEsol": 0.0, "RPBE": 0.0}, "log10 of its share of the sites at 400 °C": {"r²SCAN": -2.7, "PBEsol": -2.7, "RPBE": -2.7}}, "0.2 at.% more Lu": {"effective formation energy, eV": {"r²SCAN": 3.42, "PBEsol": 2.99, "RPBE": 2.91}, "log10 of its share of the sites at 400 °C": {"r²SCAN": -20.7, "PBEsol": -17.4, "RPBE": -16.9}}, "r²SCAN relaxation volume": -5.7, "in r²SCAN": {"parts": [{"part": "Al on Lu's site", "neighbours": {"Lu": "4 at 3.20", "Al": "12 at 3.22"}, "Bader charge": -0.06, "Bader volume": 20.6}]}, "structure": {"elements, in order": "Al65Lu31", "positions": [[4.7972, 4.7973, 4.7972], [10.5789, -2.9092, 10.5789], [2.8753, 2.8753, 4.7945], [-2.9092, 10.579, 10.5789], [8.6852, 4.7964, 8.6852], [6.7221, 4.7964, 6.722], [6.7446, 2.896, 8.6626], [0.959, 10.5997, 14.4482], [8.6737, 0.9614, 12.5177], [6.7423, 0.97, 10.5932], [6.7336, -0.9614, 12.5177], [8.665, -0.9701, 10.5931], [4.8284, -2.9092, 4.8284], [2.9064, -2.9064, 2.9064], [10.6128, 2.8753, 12.532], [-2.8752, 2.8753, 10.6128], [8.6627, -2.8961, 8.6626], [6.7446, -2.8961, 6.7446], [6.722, -4.7964, 8.6854], [0.9818, 2.9073, 14.4256], [4.7964, 8.6853, 8.6854], [10.5998, 0.9591, 14.4483], [2.8961, 6.7447, 8.6626], [4.7964, 6.7219, 6.7221], [4.8284, 4.8284, 12.4982], [2.9092, 4.8284, 10.5789], [2.9064, 2.9066, 12.5008], [4.8284, 2.9091, 10.579], [0.959, 0.9591, 4.8076], [-0.9818, 0.9817, 2.9073], [6.7446, 6.7447, 12.5113], [0.9816, -0.9816, 2.9073], [8.665, 4.8142, 16.3774], [6.7423, 4.8142, 14.4373], [6.7336, 2.8896, 16.3687], [8.6737, 2.8896, 14.4459], [4.8141, 0.97, 8.665], [2.8895, 0.9614, 6.7336], [2.8895, -0.9613, 8.6737], [4.8141, -0.97, 6.7423], [0.9614, 8.6737, 12.5177], [-0.97, 8.6651, 10.5932], [-0.9614, 6.7336, 12.5178], [0.97, 6.7423, 10.5932], [-2.9092, 4.8284, 4.8283], [2.8753, -2.8752, 10.6128], [2.8753, 10.6128, 12.532], [-2.9065, 2.9066, 2.9064], [4.8141, 8.6651, 16.3773], [2.8896, 8.6737, 14.4459], [2.8895, 6.7336, 16.3687], [4.8141, 6.7423, 14.4373], [0.9701, 4.8142, 8.665], [-0.97, 4.8142, 6.7423], [-0.9614, 2.8896, 8.6737], [0.9614, 2.8896, 6.7336], [0.9818, 0.9817, 12.5], [-0.959, 0.9591, 10.5997], [6.7222, 6.722, 20.2038], [0.959, -0.959, 10.5998], [-2.8961, 8.6628, 8.6626], [2.9073, 0.9817, 14.4256], [-4.7964, 6.7221, 8.6851], [-2.896, 6.7447, 6.7446], [0.0005, -0.0019, 0.0004], [1.8498, 1.8499, 1.8498], [3.8331, -0.0099, 3.833], [5.7664, 1.9092, 5.7664], [3.8706, -3.8707, 7.7136], [5.7664, -1.9093, 9.6408], [7.7037, 0.0, 7.7036], [9.6409, 1.9093, 9.6408], [11.5743, -0.0099, 11.5743], [5.854, -5.854, 5.854], [-0.01, 3.833, 3.833], [1.9093, 5.7666, 5.7664], [0.0, 0.0, 7.7037], [1.9372, 1.9373, 9.6129], [3.8706, 3.8706, 7.6937], [5.8536, 5.8537, 9.5537], [3.8331, 0.0101, 11.5743], [5.7945, 1.9373, 13.4701], [7.7136, 3.8706, 11.5368], [1.9372, -1.9371, 5.7943], [-3.8706, 3.8706, 7.7135], [-1.9094, 5.7666, 9.6408], [0.0, 7.7037, 7.7036], [1.9093, 9.641, 9.6408], [0.01, 3.833, 11.5743], [1.9372, 5.7944, 13.4701], [3.8706, 7.7137, 11.5367], [-1.9372, 1.9373, 5.7945], [3.833, 3.833, 15.3973], [5.7664, 5.7666, 17.3167], [-0.01, 11.5743, 11.5743], [-5.8535, 5.8536, 5.8535]]}}, {"defect": "Lu on Al's site", "stoichiometric": {"effective formation energy, eV": {"r²SCAN": 1.71, "PBEsol": 1.49, "RPBE": 1.46}, "log10 of its share of the sites at 400 °C": {"r²SCAN": -11.7, "PBEsol": -10.1, "RPBE": -9.8}}, "0.2 at.% more Al": {"effective formation energy, eV": {"r²SCAN": 3.42, "PBEsol": 2.99, "RPBE": 2.91}, "log10 of its share of the sites at 400 °C": {"r²SCAN": -20.7, "PBEsol": -17.4, "RPBE": -16.9}}, "0.2 at.% more Lu": {"effective formation energy, eV": {"r²SCAN": 0.0, "PBEsol": 0.0, "RPBE": 0.0}, "log10 of its share of the sites at 400 °C": {"r²SCAN": -2.7, "PBEsol": -2.7, "RPBE": -2.7}}, "r²SCAN relaxation volume": 16.2, "in r²SCAN": {"parts": [{"part": "Lu on Al's site", "neighbours": {"Al": "6 at 2.81", "Lu": "6 at 3.25"}}]}, "structure": {"elements, in order": "Al63Lu33", "positions": [[10.5301, -2.903, 10.5302], [2.8264, 2.8266, 4.8006], [-2.9033, 10.5301, 10.5301], [8.6758, 4.8099, 8.6758], [6.803, 4.8294, 6.8028], [6.7618, 2.8713, 8.6896], [0.9863, 10.5748, 14.4656], [8.6615, 0.9682, 12.5183], [6.7378, 0.963, 10.5953], [6.7372, -0.9614, 12.5196], [8.6433, -0.9451, 10.5712], [4.8148, -2.8889, 4.8148], [2.8963, -2.8846, 2.8962], [10.5911, 2.8924, 12.5171], [-2.89, 2.8925, 10.591], [8.6574, -2.8837, 8.6574], [6.7333, -2.8929, 6.7334], [6.7342, -4.8083, 8.6666], [0.9629, 2.8954, 14.4379], [4.8098, 8.676, 8.6757], [10.575, 0.9862, 14.4655], [2.8711, 6.7622, 8.6898], [4.8295, 6.8032, 6.8028], [4.8148, 4.8148, 12.5185], [2.8873, 4.8137, 10.5961], [2.8962, 2.8963, 12.5226], [4.8135, 2.8874, 10.596], [0.9537, 0.9539, 4.8197], [-0.9694, 0.963, 2.8952], [6.7334, 6.7333, 12.5142], [0.9629, -0.9694, 2.8952], [8.6717, 4.8147, 16.3652], [6.7423, 4.816, 14.4408], [6.7585, 2.8675, 16.3469], [8.6667, 2.8917, 14.4415], [4.8147, 0.9579, 8.6717], [2.8673, 0.9397, 6.7585], [2.8917, -0.9659, 8.6667], [4.8159, -0.9665, 6.7422], [0.9682, 8.6614, 12.5185], [-0.9452, 8.6434, 10.5711], [-0.9614, 6.7372, 12.5197], [0.9629, 6.7379, 10.5954], [-2.8888, 4.8147, 4.8148], [2.8923, -2.8902, 10.5911], [2.8925, 10.5909, 12.5173], [-2.8847, 2.8963, 2.8963], [4.8148, 8.6719, 16.3651], [2.8918, 8.6666, 14.4415], [2.8676, 6.7584, 16.3471], [4.8161, 6.7422, 14.4409], [0.9578, 4.8149, 8.6718], [-0.9664, 4.8162, 6.7422], [-0.9658, 2.8918, 8.6665], [0.9397, 2.8678, 6.7583], [0.9723, 0.9723, 12.5134], [-0.9415, 0.9864, 10.5748], [6.8031, 6.8031, 20.2367], [0.9862, -0.9418, 10.575], [-2.8838, 8.6574, 8.6574], [2.8954, 0.9631, 14.4379], [-4.8084, 6.7343, 8.6665], [-2.8929, 6.7334, 6.7334], [0.0217, 0.0217, 0.0217], [1.9043, 1.9043, 1.9042], [3.8532, -0.007, 3.8533], [5.8033, 1.88, 5.8033], [3.8531, -3.8478, 7.704], [5.7735, -1.9273, 9.6292], [7.6982, -0.0039, 7.6983], [9.6348, 1.93, 9.6348], [11.5297, 0.0462, 11.5295], [5.7765, -5.7704, 5.7763], [-0.0073, 3.8532, 3.8531], [1.8801, 5.8036, 5.8035], [-0.0054, -0.0055, 7.6997], [1.9314, 1.9314, 9.6333], [3.826, 3.8261, 7.7494], [5.7763, 5.7764, 9.6366], [3.8559, 0.0003, 11.5569], [5.7763, 1.9256, 13.4772], [7.7039, 3.8533, 11.5594], [1.9256, -1.9301, 5.7763], [-3.8478, 3.8533, 7.704], [-1.9273, 5.7737, 9.6293], [-0.0038, 7.6983, 7.698], [1.9299, 9.6349, 9.635], [0.0004, 3.8559, 11.5569], [1.9257, 5.7763, 13.4774], [3.8534, 7.704, 11.5595], [-1.9299, 1.9255, 5.7764], [3.8531, 3.8532, 15.4002], [5.8037, 5.8037, 17.2872], [0.046, 11.5295, 11.5298], [-5.7703, 5.7764, 5.7764], [4.8147, 4.8149, 4.8145]]}}, {"defect": "Al interstitial", "stoichiometric": {"effective formation energy, eV": {"r²SCAN": 4.12, "PBEsol": 3.83, "RPBE": 3.75}, "log10 of its share of the sites at 400 °C": {"r²SCAN": -28.1, "PBEsol": -25.9, "RPBE": -25.3}}, "0.2 at.% more Al": {"effective formation energy, eV": {"r²SCAN": 3.55, "PBEsol": 3.33, "RPBE": 3.26}, "log10 of its share of the sites at 400 °C": {"r²SCAN": -25.1, "PBEsol": -23.5, "RPBE": -23.0}}, "0.2 at.% more Lu": {"effective formation energy, eV": {"r²SCAN": 4.69, "PBEsol": 4.33, "RPBE": 4.23}, "log10 of its share of the sites at 400 °C": {"r²SCAN": -31.1, "PBEsol": -28.4, "RPBE": -27.7}}, "r²SCAN relaxation volume": 26.1, "in r²SCAN": {"parts": [{"part": "Al interstitial", "neighbours": {"Al": "3 at 2.43", "Lu": "1 at 2.45"}}], "other atoms far off any site, with that distance": [["Lu", 0.95]]}, "structure": {"elements, in order": "Al65Lu32", "positions": [[4.7919, 4.8021, 4.8021], [10.575, -2.895, 10.576], [2.8713, 2.8723, 4.8086], [-2.9319, 10.5942, 10.5942], [8.6832, 4.8087, 8.6842], [6.7534, 4.8021, 6.7636], [6.7469, 2.8723, 8.6842], [0.9613, 10.5942, 14.4874], [8.6481, 0.9726, 12.5046], [6.7343, 0.9503, 10.5948], [6.7547, -0.9591, 12.5278], [8.6607, -0.9679, 10.5811], [4.811, -2.9028, 4.8241], [2.9016, -2.8824, 2.8911], [10.5829, 2.9074, 12.5046], [-2.8839, 2.8948, 10.5812], [8.6644, -2.8824, 8.6539], [6.7314, -2.9028, 6.7445], [6.7546, -4.7963, 8.6762], [0.9743, 2.8948, 14.4394], [2.7902, 8.7651, 8.7652], [10.7482, 0.8073, 14.0698], [3.0445, 6.3662, 8.511], [4.8919, 6.6636, 6.6636], [4.811, 4.8241, 12.5045], [2.8793, 4.801, 10.611], [2.9016, 2.8911, 12.5249], [4.8197, 2.8774, 10.5985], [0.9607, 0.9502, 4.8212], [-0.9491, 0.9726, 2.9074], [6.7314, 6.7445, 12.5045], [0.9744, -0.9679, 2.8948], [8.6248, 4.923, 16.3408], [6.7305, 4.825, 14.4181], [6.6325, 2.9307, 16.3407], [8.6936, 2.8619, 14.5251], [4.8129, 0.9432, 8.6722], [2.8833, 0.9432, 6.7426], [2.887, -0.9485, 8.6684], [4.805, -0.9953, 6.7504], [0.9212, 8.6373, 12.6265], [-1.071, 8.6372, 10.6343], [-0.9732, 6.7145, 12.5287], [0.9899, 6.8212, 10.5656], [-2.8626, 4.825, 4.825], [2.9184, -2.7807, 10.6344], [2.9184, 10.6344, 12.6266], [-2.9695, 2.8619, 2.8619], [4.813, 8.6721, 16.3505], [2.8871, 8.6684, 14.4588], [2.8833, 6.7425, 16.3504], [4.8051, 6.7504, 14.4119], [0.9445, 4.801, 8.6762], [-0.9489, 4.8241, 6.7445], [-0.9694, 2.8911, 8.6539], [0.957, 2.8774, 6.7357], [0.9795, 0.9805, 12.5124], [-0.9568, 0.9805, 10.576], [6.7534, 6.7635, 20.2095], [0.9612, -0.92, 10.5942], [-2.9033, 8.6685, 8.6685], [2.9087, 0.9685, 14.4462], [-4.795, 6.7426, 8.6722], [-2.8564, 6.7505, 6.7504], [-2.5144, 0.8073, 0.8074], [1.9173, 1.9267, 1.9267], [3.8401, -0.0124, 3.8605], [5.7717, 1.9012, 5.7839], [3.7889, -3.935, 7.7667], [5.7676, -1.9469, 9.6251], [7.6949, -0.0123, 7.7154], [9.6288, 1.9267, 9.6382], [11.5924, -0.037, 11.4691], [5.8138, -5.7792, 5.7416], [-0.0046, 3.8541, 3.8541], [1.9273, 5.7416, 5.7416], [-0.0087, 0.0117, 7.6912], [1.9251, 1.9344, 9.6304], [3.8888, 3.7655, 7.6667], [5.8139, 5.7415, 9.6282], [3.8643, 0.0117, 11.5642], [5.7988, 1.9214, 13.4916], [7.7014, 3.8541, 11.5602], [1.9304, -1.9468, 5.7878], [-3.8394, 3.8606, 7.7154], [-1.9049, 5.788, 9.6251], [0.0833, 7.7667, 7.7667], [1.3753, 10.1804, 10.1802], [-0.0023, 3.8564, 11.5578], [1.9304, 5.7879, 13.4604], [3.7889, 7.7667, 11.4722], [-1.9361, 1.9214, 5.7567], [3.84, 3.8605, 15.3949], [5.7717, 5.7838, 17.3085], [-0.1676, 11.7231, 11.7233], [-5.753, 5.7838, 5.7838], [0.0863, -0.0369, -0.0369]]}}, {"defect": "Al interstitial", "stoichiometric": {"effective formation energy, eV": {"r²SCAN": 4.28, "PBEsol": 3.96, "RPBE": 3.84}, "log10 of its share of the sites at 400 °C": {"r²SCAN": -28.9, "PBEsol": -26.5, "RPBE": -25.5}}, "0.2 at.% more Al": {"effective formation energy, eV": {"r²SCAN": 3.71, "PBEsol": 3.46, "RPBE": 3.35}, "log10 of its share of the sites at 400 °C": {"r²SCAN": -25.9, "PBEsol": -24.0, "RPBE": -23.2}}, "0.2 at.% more Lu": {"effective formation energy, eV": {"r²SCAN": 4.85, "PBEsol": 4.46, "RPBE": 4.32}, "log10 of its share of the sites at 400 °C": {"r²SCAN": -31.9, "PBEsol": -28.9, "RPBE": -27.9}}, "r²SCAN relaxation volume": 27.2, "in r²SCAN": {"parts": [{"part": "Al interstitial", "neighbours": {"Al": "1 at 2.28, 2 at 2.53, 2 at 2.86", "Lu": "2 at 2.62"}, "Bader charge": -0.86, "Bader volume": 19.7}], "dumbbell": "Al and Al share Al's site, 2.28 Å apart along about ⟨10-1⟩.", "other atoms far off any site, with that distance": [["Al", 1.14]]}}, {"defect": "Lu on Al's site and Al interstitial, which the Lu interstitial can turn into", "stoichiometric": {"effective formation energy, eV": {"r²SCAN": 4.99, "PBEsol": 4.59, "RPBE": 4.48}, "log10 of its share of the sites at 400 °C": {"r²SCAN": -33.5, "PBEsol": -30.4, "RPBE": -29.6}}, "0.2 at.% more Al": {"effective formation energy, eV": {"r²SCAN": 6.13, "PBEsol": 5.59, "RPBE": 5.45}, "log10 of its share of the sites at 400 °C": {"r²SCAN": -39.4, "PBEsol": -35.3, "RPBE": -34.3}}, "0.2 at.% more Lu": {"effective formation energy, eV": {"r²SCAN": 3.85, "PBEsol": 3.59, "RPBE": 3.51}, "log10 of its share of the sites at 400 °C": {"r²SCAN": -27.5, "PBEsol": -25.5, "RPBE": -24.9}}, "r²SCAN relaxation volume": 40.7, "in r²SCAN": {"parts": [{"part": "Lu on Al's site", "neighbours": {"Al": "4 at 2.85, 2 at 2.91, 1 at 2.97", "Lu": "2 at 3.12, 2 at 3.33, 1 at 3.37, 1 at 3.39"}}, {"part": "Al interstitial", "neighbours": {"Al": "1 at 2.43, 2 at 2.45", "Lu": "1 at 2.47, 1 at 2.97"}}], "the parts' distances from each other, from an antisite's lattice site": [3.17], "other atoms far off any site, with that distance": [["Lu", 0.97]]}, "structure": {"elements, in order": "Al64Lu33", "positions": [[10.5531, -2.8767, 10.508], [2.6929, 2.6947, 4.3619], [-2.8778, 10.5526, 10.5073], [8.7187, 4.8115, 8.6783], [6.8943, 4.8745, 6.7758], [6.863, 2.8508, 8.7302], [1.0001, 10.5815, 14.4697], [8.6712, 0.94, 12.5291], [6.748, 0.9377, 10.6048], [6.7474, -0.9751, 12.5219], [8.6466, -0.9584, 10.5774], [4.8208, -2.8969, 4.8118], [2.9138, -2.9004, 2.892], [10.5994, 2.8755, 12.5224], [-2.8849, 2.8773, 10.6006], [8.6538, -2.8794, 8.6438], [6.7368, -2.8857, 6.7234], [6.7251, -4.7892, 8.6495], [0.9601, 2.8991, 14.413], [4.8121, 8.7182, 8.678], [10.5814, 1.0002, 14.4694], [2.8499, 6.8639, 8.7308], [4.8734, 6.8945, 6.7747], [4.8146, 4.8144, 12.5621], [2.8542, 4.8621, 10.7115], [2.8879, 2.8878, 12.5239], [4.8618, 2.855, 10.7108], [0.8796, 0.8796, 4.7534], [-0.9769, 0.9867, 2.882], [6.7225, 6.7225, 12.5437], [0.9874, -0.9771, 2.8824], [8.6627, 4.8054, 16.375], [6.7334, 4.7957, 14.4588], [6.7584, 2.8584, 16.3482], [8.6692, 2.8756, 14.449], [4.7916, 1.0459, 8.646], [2.7095, 0.6088, 6.6226], [2.8975, -0.9696, 8.6915], [4.8261, -0.9695, 6.7492], [0.94, 8.6713, 12.5292], [-0.9587, 8.6466, 10.5775], [-0.9749, 6.7473, 12.5219], [0.9373, 6.748, 10.6049], [-2.8964, 4.8204, 4.8117], [2.8772, -2.8853, 10.6004], [2.8756, 10.5991, 12.5224], [-2.9002, 2.9132, 2.892], [4.8055, 8.663, 16.3751], [2.8754, 8.6693, 14.4493], [2.8583, 6.7588, 16.3484], [4.7957, 6.7338, 14.4586], [1.0452, 4.792, 8.6473], [-0.9692, 4.8261, 6.7492], [-0.969, 2.8973, 8.6914], [0.6122, 2.7114, 6.6223], [0.9715, 0.9718, 12.4817], [-0.9421, 0.9766, 10.5724], [6.766, 6.7671, 20.2128], [0.9762, -0.9421, 10.5724], [-2.8793, 8.6537, 8.6433], [2.8992, 0.9599, 14.4128], [-4.7889, 6.7247, 8.6495], [-2.8855, 6.7366, 6.7232], [3.0355, 3.0303, 6.7439], [0.0261, 0.0262, -0.0077], [1.8674, 1.8667, 1.7974], [3.8494, -0.0421, 3.8174], [5.7579, 1.9115, 5.854], [3.8527, -3.8304, 7.7074], [5.7766, -1.9202, 9.6349], [7.6811, 0.006, 7.6986], [9.6519, 1.9171, 9.6422], [11.5297, 0.0211, 11.55], [5.7873, -5.7549, 5.7708], [-0.0429, 3.8496, 3.8172], [1.9126, 5.7562, 5.8556], [-0.0537, -0.0533, 7.7099], [2.0013, 2.0011, 9.5131], [4.391, 4.3934, 8.294], [5.9374, 5.9358, 9.8149], [3.8466, 0.0117, 11.5351], [5.7884, 1.9078, 13.4873], [7.7146, 3.8279, 11.5687], [1.8909, -2.006, 5.744], [-3.8301, 3.8525, 7.7073], [-1.9199, 5.7767, 9.635], [0.0058, 7.6811, 7.6985], [1.9167, 9.6522, 9.642], [0.0118, 3.8465, 11.5356], [1.9079, 5.7884, 13.4879], [3.8279, 7.714, 11.568], [-2.0055, 1.8909, 5.744], [3.8488, 3.849, 15.3891], [5.7825, 5.7828, 17.3242], [0.0206, 11.5299, 11.5501], [-5.7551, 5.7873, 5.7705], [4.7119, 4.7111, 4.954]]}}, {"defect": "Lu interstitial", "stoichiometric": {"effective formation energy, eV": {"r²SCAN": 6.36, "PBEsol": 5.8, "RPBE": 6.05}, "log10 of its share of the sites at 400 °C": {"r²SCAN": -43.7, "PBEsol": -39.5, "RPBE": -41.4}}, "0.2 at.% more Al": {"effective formation energy, eV": {"r²SCAN": 7.5, "PBEsol": 6.8, "RPBE": 7.02}, "log10 of its share of the sites at 400 °C": {"r²SCAN": -49.7, "PBEsol": -44.4, "RPBE": -46.1}}, "0.2 at.% more Lu": {"effective formation energy, eV": {"r²SCAN": 5.22, "PBEsol": 4.81, "RPBE": 5.07}, "log10 of its share of the sites at 400 °C": {"r²SCAN": -37.7, "PBEsol": -34.6, "RPBE": -36.6}}, "r²SCAN relaxation volume": 32.7, "in r²SCAN": {"parts": [{"part": "Lu interstitial", "neighbours": {"Lu": "1 at 2.50, 1 at 2.63", "Al": "2 at 2.56, 2 at 2.96, 1 at 3.04"}, "Bader charge": 0.26, "Bader volume": 18.6}], "other atoms far off any site, with that distance": [["Al", 0.73], ["Al", 0.73], ["Lu", 0.63]]}}], "run_times": ["r²SCAN relaxation of the crystal, and its stresses in each functional, in our DFT code (6 atoms): 44 s on 16 vCPUs (AMD EPYC).", "r²SCAN relaxation in our DFT code (96 atoms): 16 s on 16 vCPUs (AMD EPYC).", "r²SCAN single point, with a search for lower electronic states, in our DFT code (96 atoms): 212 s on 16 vCPUs (AMD EPYC).", "PBEsol single point, with a search for lower electronic states, in our DFT code, 9 runs (95 to 97 atoms): 10 to 11 s each on one H200.", "RPBE single point, with a search for lower electronic states, in our DFT code, 9 runs (95 to 97 atoms): 11 to 16 s each on one H200.", "r²SCAN vibrations in our DFT code, 8 runs (95 to 97 atoms): 10 to 256 s each on one H200.", "search for forms on a learned potential, 6 runs (95 to 97 atoms): 21 to 133 s each on 16 vCPUs (AMD EPYC, Intel Xeon).", "r²SCAN single points on proposed structures in our DFT code, 6 runs (95 to 97 atoms): 6 to 11 s each on one H200.", "r²SCAN relaxation in our DFT code, 10 runs (95 to 97 atoms): 7 to 9 s each on one H200.", "r²SCAN single point, with a search for lower electronic states, in our DFT code, 8 runs (95 to 97 atoms): 13 to 18 s each on one H200."]}